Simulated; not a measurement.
{"formula": "CdInSbSe", "space_group": "R3m", "property": "a calculation that gave no result", "of": {"calculation": "a switching path"}, "method": {"name": "a switching path, for the crystal as relaxed in r²SCAN+rVV10", "program": "The DFT code for the ground state"}, "notes": ["The remaining notes are on the crystal's structure and ground state.", "With spin–orbit coupling a gap in r²SCAN+rVV10 is usually too narrow, so it needn't be nearer the real one than the gap without."], "caution": "The crystal's structure or ground state is in some doubt; see the notes after the results.", "structure": {"cell": {"a": 4.493, "c": 21.742}, "sites": [["Cd", "3a", 0, 0, 0], ["In", "3a", 0, 0, 0.506], ["Sb", "3a", 0, 0, 0.1282], ["Se", "3a", 0, 0, 0.6278]], "relaxed_in": "r²SCAN+rVV10", "starting_structure": "a guess, made by putting other elements into a structure that a learned potential had relaxed, and scaling its cell"}, "ground_state": {"method": "r²SCAN+rVV10", "program": "dft", "energy_above_hull_meV_per_atom": 35, "magnetic_order": "none"}, "notes_on_the_results": {"notes": ["The polarisation would be the change from a reference, a non-polar structure halfway to the reversed crystal, and each one that DFT was given couldn't be relaxed, or changed too far as it relaxed. The search found only far references, which take a large shear, or a shift of over 1.2 Å for some atom or 0.56 Å as a root mean square. A real crystal may well not switch by so long a route. In r²SCAN+rVV10 the crystal's own gap is only 0.11 eV, under our limit of 0.15 eV, below which a Berry phase may not be converged.", "The remaining notes are on the crystal's structure and ground state.", "In r²SCAN+rVV10, a gap as narrow as this crystal's is often half the real one, or less."]}, "run_times": {"this_calculation": ["r²SCAN+rVV10 relaxation (4 atoms, 160 k-points, 14 steps): 32 s on 4 vCPUs (AMD EPYC).", "r²SCAN+rVV10 relaxation, 2 runs (4 atoms): 11 s (405 k-points, 5 steps) and 22 s (2,048 k-points, 4 steps) on 16 vCPUs (AMD EPYC).", "Together these used 11 vCPU-minutes."]}}